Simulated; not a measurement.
{"series": "Reactions of Sc(Me-amd)3 in the gas: abstraction at C–H", "what_changes": "the other molecule", "about": "These values are gathered from the members' own records, and the series may have further members that aren't given here. A pair of members is compared in the methods that have both. The methods disagree on it if two put it in opposite orders, each by more than any stated margin, and it's otherwise too close to tell if one is within that margin. Signs are counted likewise. A percentage is null where the mean size is within the margin. Agreement between methods doesn't show that they're right.", "quantities": [{"quantity": "the reaction's enthalpy at 298 K, in kJ/mol", "methods_and_checks": ["Single points in def2-TZVPD in PySCF, on ωB97X-D3(BJ) structures (or in a few cases ωB97X-V's) that the learned potential OrbMol-v2 proposed, with harmonic thermal terms. Each is one reaction of free molecules in the gas, which was listed by rule, and the pair may react faster in another way. Against measurements on small molecules, ωB97M-V missed three of our five marks. Its reaction enthalpies are off by 7 kJ/mol on average (8%) in 27 cases with no transition metal, which passed, and by 20 (24%) in 14 with one, which missed. Its 16 rates of abstraction are off threefold on average, which passed. Its 12 other rates are off twentyfold, and their changes between like cases by 106%, which missed. The worst are its only two of transition metals: Ti(NMe2)4 with NH3 is ten million times too slow, for no known reason, and Fe(CO)4 with H2, which changes spin, 20,000 times too fast. Its 20 activation energies are off by 7 kJ/mol (42%), which missed. In that order CCSD(T), which lacks that Ti case, is off by 6%, 16%, elevenfold, eightfold and 21%. Four more cases have no calculated rate. Nearly all the rates are of silanes and germanes, and none is of Mo, W, Ru, Rh or Ir, nor of an exchange between centres, a silylation, an addition to an oxo or a transfer of O."], "members": [{"member": "Sc(Me-amd)3 + CH3 → Sc(CH3NC(CH2)NCH3)(Me-amd)2 + CH4 (Me-amd is N,N'-dimethylacetamidinate, C4H9N2)", "ωB97M-V": -33.4, "PW6B95-D3(BJ)": -40.3, "PBE0-D3(BJ)": -37.0, "r²SCAN-D4": -37.4}, {"member": "Sc(Me-amd)3 + CH3 → Sc(CH3NC(CH3)NCH2)(Me-amd)2 + CH4 (Me-amd is N,N'-dimethylacetamidinate, C4H9N2)", "ωB97M-V": -81.9, "PW6B95-D3(BJ)": -92.9, "PBE0-D3(BJ)": -85.8, "r²SCAN-D4": -83.8}, {"member": "Sc(Me-amd)3 + H → Sc(CH3NC(CH2)NCH3)(Me-amd)2 + H2 (Me-amd is N,N'-dimethylacetamidinate, C4H9N2)", "ωB97M-V": -25.8, "PW6B95-D3(BJ)": -32.1, "PBE0-D3(BJ)": -25.9, "r²SCAN-D4": -46.3}, {"member": "Sc(Me-amd)3 + H → Sc(CH3NC(CH3)NCH2)(Me-amd)2 + H2 (Me-amd is N,N'-dimethylacetamidinate, C4H9N2)", "ωB97M-V": -74.3, "PW6B95-D3(BJ)": -84.7, "PBE0-D3(BJ)": -74.7, "r²SCAN-D4": -92.6}, {"member": "Sc(Me-amd)3 + OH → Sc(CH3NC(CH2)NCH3)(Me-amd)2 + H2O (Me-amd is N,N'-dimethylacetamidinate, C4H9N2)", "note": "Its own record has doubts.", "ωB97M-V": -84.3, "PW6B95-D3(BJ)": -87.5, "PBE0-D3(BJ)": -88.8, "r²SCAN-D4": -95.9}, {"member": "Sc(Me-amd)3 + OH → Sc(CH3NC(CH3)NCH2)(Me-amd)2 + H2O (Me-amd is N,N'-dimethylacetamidinate, C4H9N2)", "ωB97M-V": -132.8, "PW6B95-D3(BJ)": -140.1, "PBE0-D3(BJ)": -137.6, "r²SCAN-D4": -142.2}], "agreement": {"margin": 4.0, "all methods": {"on_each_member's_sign": {"agree": 6, "disagree": 0}, "on_each_pair's_order": {"agree": 11, "disagree": 3, "too_close_to_tell": 1}}, "PW6B95-D3(BJ) against ωB97M-V": {"on_each_member's_sign": {"agree": 6, "disagree": 0}, "on_each_pair's_order": {"agree": 13, "disagree": 0, "too_close_to_tell": 2}, "mean_difference": -7.52, "mean_absolute_difference_as_percent_of_the_mean_size": 10.4, "mean_absolute_difference_in_changes_between_members_as_percent_of_their_mean_size": 7.4}, "PBE0-D3(BJ) against ωB97M-V": {"on_each_member's_sign": {"agree": 6, "disagree": 0}, "on_each_pair's_order": {"agree": 14, "disagree": 0, "too_close_to_tell": 1}, "mean_difference": -2.88, "mean_absolute_difference_as_percent_of_the_mean_size": 4.0, "mean_absolute_difference_in_changes_between_members_as_percent_of_their_mean_size": 5.2}, "r²SCAN-D4 against ωB97M-V": {"on_each_member's_sign": {"agree": 6, "disagree": 0}, "on_each_pair's_order": {"agree": 11, "disagree": 2, "too_close_to_tell": 2}, "mean_difference": -10.9, "mean_absolute_difference_as_percent_of_the_mean_size": 15.2, "mean_absolute_difference_in_changes_between_members_as_percent_of_their_mean_size": 19.9}}}, {"quantity": "the enthalpy of the fastest path's highest saddle over the free reactants at 298 K, in kJ/mol", "methods_and_checks": ["Single points in def2-TZVPD in PySCF, on ωB97X-D3(BJ) structures (or in a few cases ωB97X-V's) that the learned potential OrbMol-v2 proposed, with harmonic thermal terms. Each is one reaction of free molecules in the gas, which was listed by rule, and the pair may react faster in another way. Against measurements on small molecules, ωB97M-V missed three of our five marks. Its reaction enthalpies are off by 7 kJ/mol on average (8%) in 27 cases with no transition metal, which passed, and by 20 (24%) in 14 with one, which missed. Its 16 rates of abstraction are off threefold on average, which passed. Its 12 other rates are off twentyfold, and their changes between like cases by 106%, which missed. The worst are its only two of transition metals: Ti(NMe2)4 with NH3 is ten million times too slow, for no known reason, and Fe(CO)4 with H2, which changes spin, 20,000 times too fast. Its 20 activation energies are off by 7 kJ/mol (42%), which missed. In that order CCSD(T), which lacks that Ti case, is off by 6%, 16%, elevenfold, eightfold and 21%. Four more cases have no calculated rate. Nearly all the rates are of silanes and germanes, and none is of Mo, W, Ru, Rh or Ir, nor of an exchange between centres, a silylation, an addition to an oxo or a transfer of O."], "members": [{"member": "Sc(Me-amd)3 + CH3 → Sc(CH3NC(CH2)NCH3)(Me-amd)2 + CH4 (Me-amd is N,N'-dimethylacetamidinate, C4H9N2)", "ωB97M-V": 36.9, "PW6B95-D3(BJ)": 27.9, "PBE0-D3(BJ)": 22.3, "r²SCAN-D4": 21.2}, {"member": "Sc(Me-amd)3 + CH3 → Sc(CH3NC(CH3)NCH2)(Me-amd)2 + CH4 (Me-amd is N,N'-dimethylacetamidinate, C4H9N2)", "ωB97M-V": 25.3, "PW6B95-D3(BJ)": 11.0, "PBE0-D3(BJ)": 7.5, "r²SCAN-D4": 7.0}, {"member": "Sc(Me-amd)3 + H → Sc(CH3NC(CH2)NCH3)(Me-amd)2 + H2 (Me-amd is N,N'-dimethylacetamidinate, C4H9N2)", "ωB97M-V": 31.2, "PW6B95-D3(BJ)": 20.8, "PBE0-D3(BJ)": 17.4, "r²SCAN-D4": -0.4}, {"member": "Sc(Me-amd)3 + H → Sc(CH3NC(CH3)NCH2)(Me-amd)2 + H2 (Me-amd is N,N'-dimethylacetamidinate, C4H9N2)", "ωB97M-V": 6.2, "PW6B95-D3(BJ)": -6.9, "PBE0-D3(BJ)": -10.1, "r²SCAN-D4": -25.4}, {"member": "Sc(Me-amd)3 + OH → Sc(CH3NC(CH2)NCH3)(Me-amd)2 + H2O (Me-amd is N,N'-dimethylacetamidinate, C4H9N2)", "note": "Its own record has doubts.", "ωB97M-V": -18.2, "PW6B95-D3(BJ)": -24.7, "PBE0-D3(BJ)": -32.6, "r²SCAN-D4": -47.4}], "agreement": {"margin": 4.0, "all methods": {"on_each_member's_sign": {"agree": 3, "disagree": 1, "too_close_to_tell": 1}, "on_each_pair's_order": {"agree": 9, "disagree": 1}}, "PW6B95-D3(BJ) against ωB97M-V": {"on_each_member's_sign": {"agree": 4, "disagree": 1}, "on_each_pair's_order": {"agree": 10, "disagree": 0}, "mean_difference": -10.7, "mean_absolute_difference_as_percent_of_the_mean_size": 45.2, "mean_absolute_difference_in_changes_between_members_as_percent_of_their_mean_size": 14.6}, "PBE0-D3(BJ) against ωB97M-V": {"on_each_member's_sign": {"agree": 4, "disagree": 1}, "on_each_pair's_order": {"agree": 10, "disagree": 0}, "mean_difference": -15.4, "mean_absolute_difference_as_percent_of_the_mean_size": 65.3, "mean_absolute_difference_in_changes_between_members_as_percent_of_their_mean_size": 7.3}, "r²SCAN-D4 against ωB97M-V": {"on_each_member's_sign": {"agree": 3, "disagree": 1, "too_close_to_tell": 1}, "on_each_pair's_order": {"agree": 9, "disagree": 1}, "mean_difference": -25.3, "mean_absolute_difference_as_percent_of_the_mean_size": 107.3, "mean_absolute_difference_in_changes_between_members_as_percent_of_their_mean_size": 33.4}}}]}